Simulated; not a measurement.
{"formula": "Mn2Co5Ga3", "space_group": "R-3m", "property": "altermagnetism and spin splitting", "method": {"name": "r²SCAN", "program": "dft", "known_error": "Its classing of a given order agreed with a second analysis for all 137 antiferromagnets in our tests, so it is as sure as the calculated order and structure."}, "notes": ["The remaining notes are on the crystal's structure and ground state.", "r²SCAN can give a metal moments that are too large, or that the real one lacks, and can choose the wrong order."], "caution": "The crystal's structure or ground state is in some doubt; see the notes after the results.", "values": {"is_altermagnet": false, "largest_spin_moment_within_a_sphere_μB": 3.17}, "structure": {"cell": {"a": 4.031, "c": 49.506}, "sites": [["Mn", "6c", 0, 0, 0.0996], ["Mn", "6c", 0, 0, 0.2989], ["Co", "6c", 0, 0, 0.0497], ["Co", "6c", 0, 0, 0.1505], ["Co", "6c", 0, 0, 0.25], ["Co", "6c", 0, 0, 0.3492], ["Co", "6c", 0, 0, 0.4509], ["Ga", "3a", 0, 0, 0], ["Ga", "3b", 0, 0, 0.5], ["Ga", "6c", 0, 0, 0.2015], ["Ga", "6c", 0, 0, 0.4002]], "relaxed_in": "r²SCAN", "starting_structure": "a guess, made by putting other elements into another crystal's structure, and relaxing or resizing it with learned potentials"}, "ground_state": {"method": "r²SCAN", "program": "dft", "energy_above_hull_meV_per_atom": 0, "magnetic_order": "antiferromagnetic", "kind_of_order_is_decided_in_this_method": false}, "notes_on_the_results": {"notes": ["In the calculated order, spins are parallel out to 2.47 Å, and opposed in all of the Co4–Mn2 pairs at 2.49 Å and in none of the Co5–Mn1 pairs at 2.49 Å. An element's sites are numbered as they come in the structure. The real crystal's pattern can be another.", "It isn't an altermagnet, since an inversion takes one spin's atoms to the other's, which makes the two spins' bands the same at every k-point. None of the orders that were searched is one.", "The remaining notes are on the crystal's structure and ground state.", "The magnetic order is undecided, since the lowest states are too close to rank with confidence."]}}